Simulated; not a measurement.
{"formula": "CuGaHfSe3", "space_group": "Cmcm", "property": "Bader charges", "method": {"name": "r²SCAN, with Bader's analysis of the density", "program": "our DFT code", "known_error": "In our tests on over 100 crystals, our DFT code's and VASP's mean charges of an element differed by 0.01 e in the median, and by about 0.3 e at most, in perchlorates, where our DFT code's match a calculation with all the electrons."}, "notes": ["A Bader charge is not an oxidation state: in a salt it's usually smaller, and in an alloy it also counts how the atoms share the space.", "Our own script averages the atoms' charges, and gives any maximum of the density on a bond between two like atoms of a non-metal or metalloid to those atoms.", "The values leave out spin–orbit coupling.", "The remaining notes are on the crystal's structure and ground state.", "r²SCAN puts Cu's and Ag's filled d levels too high, so such a compound's gap is typically 0.6 to 1.1 eV too narrow, and can close."], "structure": {"cell": {"a": 3.813, "b": 13.727, "c": 10.059}, "sites": [["Ga", "4c", 0, 0.2505, 0.25], ["Cu", "4c", 0, 0.5354, 0.25], ["Hf", "4a", 0, 0, 0], ["Se", "4c", 0, 0.9245, 0.25], ["Se", "8f", 0, 0.3669, 0.5531]], "relaxed_in": "r²SCAN", "starting_structure": "a guess, made by putting other elements into a known structure and scaling its cell"}, "values": {"mean_charges_e": {"Cu": 0.32, "Ga": 0.63, "Hf": 2.06, "Se": -1.0}, "mean_basin_volumes_Å3": {"Ga": 21.4, "Cu": 13.2, "Hf": 13.3, "Se": 27.9}}, "ground_state": {"method": "r²SCAN", "program": "our DFT code", "energy_above_hull_meV_per_atom": 157, "magnetic_order": "none"}, "run_times": {"this_property": ["Our DFT code, r²SCAN single point with Bader charges (12 atoms, 160 k-points): 47 s on 4 vCPUs (AMD EPYC)."]}}